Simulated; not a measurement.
{"material": "F-43m ZnS(110) on Ama2 Sr₂SnS₄(100)", "family": "junctions of semiconductors and insulators", "design": {"substrate": "Sr2SnS4", "film": "ZnS", "fit": 1}, "method": "One abrupt interface between two stoichiometric slabs in vacuum, at 0 K, with the film strained to the substrate. Indices are on the axes of each space group's standard setting. Each crystal was relaxed beforehand in r²SCAN+rVV10 in VASP. The learned potential PET-MAD ranked its faces and endings, and with D3 chose the arrangement, and but for magnetic metals and some other magnets set the film's thinning and inner displacements and each slab's far face, which DFT holds as they are. r²SCAN+rVV10 in our DFT code (PAW, 480 eV, dipole correction) relaxed up to 6 Å on each side of the interface, and the same atoms of each slab alone, for up to three pairs of endings. The values are those of the pair with the highest work of separation less the cost of its two cuts, which is the potential's less what the bare slabs gain in DFT. Band edges are those of the unstrained bulk crystals in HSE06, plus any spin–orbit shift from r²SCAN in VASP, lined up by the atoms' potentials in each slab's middle, and followed to the interface along any field there.", "check_against_measurements": {"summary": "The valence offsets were compared with published measurements on 103 pairs, whatever face was measured, and the conduction offsets on 40, many of them derived from measured gaps. They were 0.91 and 0.93 eV off (root mean square). Half of the valence offsets were within 0.38 eV, but 19 missed by over 1 eV, and the worst by 3.9 eV. Sorted afterwards, those with a face that is said to be made neutral by a partly filled plane, or with a warning of a field, did no better than predicting no change, and those with a gap of over 6 eV were about 1.2 eV off. The work and the dipole are unchecked. About a fifth of the library was added after this comparison: most of its magnets, ordered alloys and semimetals, every crystal of over 24 atoms, and those with Pr, Nd or a noble gas.", "properties": {"valence offset": {"bar": "missed, with a mean error in a change of 0.92 eV, against a bar of 0.35 and 1.76 for predicting no change", "least_change_taken_as_resolved": "0.95 eV"}, "conduction offset": {"bar": "missed, with a mean error in a change of 0.70 eV, against a bar of 0.35 and 1.42 for predicting no change", "least_change_taken_as_resolved": "0.95 eV"}}}, "known_limit": "Our DFT code often warns that a k-mesh, which is shifted off Γ, lacks the crystal's symmetry. For 107 bulk crystals with that warning, the HSE06 gaps were within 0.1 eV of VASP's. Its effect on the slabs is untested.", "warnings": ["Nothing tests how far the two crystals would react in time, or whether this interface could be grown. Other faces, endings or oxygen contents can give very different values."], "caution": "Some of these results are doubtful; see the notes after them.", "substrate": {"formula": "Sr2SnS4", "space_group": "Ama2", "lattice_lengths_A": [9.994, 10.327, 7.275], "face": "(100)", "cells_in_the_ending": 2, "outer_planes_before_relaxing": "Sr, S₂ at 0.5 Å, Sr₂Sn₂S₄ at 2.5 Å", "on_the_relaxed_bare_face": "each element's outermost atom lies at a depth of 0.0 Å for Sr, 0.2 Å for S and 2.0 Å for Sn", "hse06_gap_eV": 3.59, "r2scan_rvv10_gap_without_spin_orbit_coupling_eV": 3.03, "spin_orbit_coupling_included": true, "bare_ionisation_energy_eV": 5.59, "bare_electron_affinity_eV": 2.01}, "film": {"formula": "ZnS", "space_group": "F-43m", "lattice_lengths_A": [5.37, 5.37, 5.37], "face": "(110)", "cells_in_the_ending": 1, "outer_planes_before_relaxing": "ZnS, ZnS at 1.9 Å", "on_the_relaxed_bare_face": "each element's outermost atom lies at a depth of 0.0 Å for S and 0.6 Å for Zn", "note": "The lattice lengths are the unstrained crystal's, and the bare levels the strained film's.", "hse06_gap_eV": 3.4, "r2scan_rvv10_gap_without_spin_orbit_coupling_eV": 2.7, "spin_orbit_coupling_included": true, "bare_ionisation_energy_eV": 6.77, "bare_electron_affinity_eV": 3.37}, "fit": "4 cells of ZnS(110) on 2 of Sr₂SnS₄(100), with [1-10] along [001], in 75.1 Å² and 136 atoms; the film is strained by −3.9% and −4.2% in the plane and +3.4% along its normal", "values": {"valence_offset_eV": 0.55, "conduction_offset_eV": 0.37, "work_of_separation_J_per_m2": 0.49, "shortest_distance_across_A": 2.39, "interface_dipole_eV": 1.73, "alignment": "staggered (type II), with the lower conduction edge in Sr₂SnS₄ and the higher valence edge in ZnS"}, "standard_errors": {}, "definitions": {"valence_offset_eV": "The film's valence edge less the substrate's.", "conduction_offset_eV": "The film's conduction edge less the substrate's.", "work_of_separation_J_per_m2": "The energy to part the interface into two relaxed slabs, with the film still strained.", "shortest_distance_across_A": "The shortest distance between an atom of the substrate and one of the film.", "interface_dipole_eV": "How far joining raises the film's levels against the substrate's, from where a common vacuum level puts them."}, "search": ["the learned potential PET-MAD, with D3's dispersion, relaxed 32 placings, and has a work of separation of 0.54 J/m² for this one", "Sr₂SnS₄(100) is made neutral by a partly filled outer plane, and ends, before relaxing and in 2 cells of its face, in Sr, S₂ at 0.5 Å, Sr₂Sn₂S₄ at 2.5 Å", "ZnS ends, before relaxing and in one cell of its face, in ZnS, ZnS at 1.9 Å"], "other_endings": [], "bonding": "shortest distance across 2.39 Å (Zn–S, the film's atom first); contacts within 1.17 times their covalent radii and 0.7 Å of both atoms' shortest: Zn–S 2.7 per nm² at 2.39–2.42 Å, S–Sr 2.7 per nm² at 2.77–3.03 Å", "structure": {"cell_A": [[4.19, 5.947, 0.0], [-8.442, 5.947, 0.0], [0.0, 0.0, 53.76]], "symbols": "Sr S S Sr Sn S S Sr Sn S S S S Sr Sr S S Sr Sn S S Sr Sn S S S S Sr Sr S S Sr Sn S S Sr Sn S S S S Sr Sr S S Sr Sn S S Sr Sn S S S S Sr Zn S Zn S Zn S Zn S Zn S Zn S Zn S Zn S Zn S Zn S Zn S Zn S Zn S Zn S Zn S Zn S Zn S Zn S Zn S Zn S Zn S Zn S Zn S Zn S Zn S Zn S Zn S Zn S Zn S Zn S Zn S Zn S Zn S Zn S Zn S Zn S Zn S Zn S Zn S Zn S", "substrate_atoms": 56, "positions_from_the_learned_potential_A": [[-4.18, 11.74, 7.45], [-5.47, 6.17, 7.74], [1.4, 6.45, 7.62], [0.52, 4.48, 9.69], [-4.41, 7.52, 9.42], [0.22, 1.63, 9.56], [-4.81, 9.91, 9.55], [-5.49, 4.1, 9.95], [-2.21, 1.81, 9.54], [-2.03, 7.35, 9.28], [-2.57, 4.15, 9.51], [-5.09, 6.59, 11.55], [1.19, 6.66, 11.55], [0.01, 0.02, 12.02], [-2.13, 6.02, 11.98], [-0.51, 3.34, 12.58], [-2.63, 9.28, 12.58], [-4.58, 8.02, 14.53], [0.32, 4.46, 14.53], [-7.08, 6.63, 14.53], [2.67, 4.9, 14.53], [-2.45, 2.07, 14.53], [-5.99, 4.46, 14.53], [-0.76, 6.63, 14.53], [-3.64, 4.9, 14.53], [-0.51, 3.34, 16.48], [-2.63, 9.28, 16.48], [4.19, 5.94, 17.03], [-2.13, 5.94, 17.03], [-5.13, 6.59, 17.58], [1.19, 6.59, 17.58], [0.65, 4.34, 19.53], [-4.35, 7.75, 19.53], [0.18, 1.51, 19.53], [-4.73, 10.11, 19.53], [-5.66, 4.34, 19.53], [-2.22, 1.81, 19.53], [-1.94, 7.46, 19.53], [-2.61, 4.17, 19.53], [-5.16, 6.58, 21.46], [1.21, 6.57, 21.48], [-8.33, 5.99, 22.08], [-2.09, 5.95, 22.02], [-0.33, 3.3, 22.56], [-2.72, 9.25, 22.47], [-4.97, 8.22, 24.04], [0.35, 4.47, 24.57], [-7.03, 6.42, 24.81], [2.67, 5.0, 24.6], [-2.38, 1.92, 24.29], [-1.93, 10.2, 24.53], [-0.77, 6.6, 24.58], [-3.76, 4.52, 24.17], [-0.64, 3.2, 26.34], [-2.86, 8.77, 26.26], [-2.71, 5.73, 26.52], [-4.55, 4.16, 45.71], [-4.41, 6.28, 46.31], [1.03, 6.9, 44.28], [-3.24, 3.24, 44.13], [-4.25, 3.95, 42.18], [-2.23, 9.2, 42.25], [-5.3, 6.91, 40.26], [-3.25, 3.24, 40.26], [-4.24, 3.94, 38.3], [-4.31, 6.21, 38.3], [1.02, 6.91, 36.33], [-3.25, 3.24, 36.33], [-4.24, 3.94, 34.37], [-2.22, 9.19, 34.37], [0.98, 6.95, 32.47], [-3.3, 3.28, 32.37], [-4.31, 3.98, 30.39], [-2.29, 9.22, 30.32], [0.93, 7.25, 29.0], [-3.26, 3.42, 28.41], [-0.33, 1.18, 45.71], [-0.19, 3.31, 46.31], [-3.19, 9.87, 44.28], [-7.46, 6.21, 44.13], [-0.03, 0.97, 42.18], [1.99, 6.23, 42.25], [-1.08, 3.94, 40.26], [-7.47, 6.21, 40.26], [-0.02, 0.96, 38.3], [-0.09, 3.24, 38.3], [-3.21, 9.88, 36.33], [-7.47, 6.21, 36.33], [-0.02, 0.96, 34.37], [2.01, 6.21, 34.37], [-3.18, 9.86, 32.36], [-7.43, 6.19, 32.44], [0.08, 0.84, 30.41], [2.07, 6.21, 30.59], [-3.42, 9.89, 28.3], [-7.65, 6.21, 28.33], [-2.46, 7.13, 45.71], [-2.31, 9.26, 46.31], [-1.06, 3.93, 44.28], [-1.15, 6.21, 44.13], [-2.16, 6.92, 42.18], [-4.33, 6.23, 42.25], [-3.21, 9.88, 40.26], [-1.15, 6.21, 40.26], [-2.14, 6.91, 38.3], [-2.22, 9.19, 38.3], [-1.08, 3.94, 36.33], [-1.15, 6.21, 36.33], [-2.14, 6.91, 34.37], [-4.31, 6.21, 34.37], [-1.1, 3.92, 32.4], [-1.17, 6.21, 32.42], [-2.13, 6.95, 30.46], [-4.33, 6.27, 30.4], [-0.95, 3.89, 28.58], [-0.97, 6.2, 28.64], [1.77, 4.16, 45.71], [1.91, 6.28, 46.31], [-5.28, 6.9, 44.28], [-5.37, 9.18, 44.13], [2.07, 3.95, 42.18], [-0.11, 3.25, 42.25], [1.02, 6.91, 40.26], [-5.37, 9.19, 40.26], [2.08, 3.94, 38.3], [2.01, 6.21, 38.3], [-5.3, 6.91, 36.33], [-5.37, 9.19, 36.33], [2.08, 3.94, 34.37], [-0.09, 3.24, 34.37], [-5.28, 6.93, 32.42], [-5.36, 9.2, 32.41], [2.1, 3.92, 30.4], [-0.05, 3.14, 30.52], [-5.77, 7.19, 28.89], [-5.63, 9.31, 28.32]], "relaxed_positions_A": [[-4.18, 11.74, 7.45], [-5.47, 6.17, 7.74], [1.4, 6.45, 7.62], [0.52, 4.48, 9.69], [-4.41, 7.52, 9.42], [0.22, 1.63, 9.56], [-4.81, 9.91, 9.55], [-5.49, 4.1, 9.95], [-2.21, 1.81, 9.54], [-2.03, 7.35, 9.28], [-2.57, 4.15, 9.51], [-5.09, 6.59, 11.55], [1.19, 6.66, 11.55], [0.01, 0.02, 12.02], [-2.13, 6.02, 11.98], [-0.51, 3.34, 12.58], [-2.63, 9.28, 12.58], [-4.58, 8.02, 14.53], [0.32, 4.46, 14.53], [-7.08, 6.63, 14.53], [2.67, 4.9, 14.53], [-2.45, 2.07, 14.53], [-5.99, 4.46, 14.53], [-0.76, 6.63, 14.53], [-3.64, 4.9, 14.53], [-0.51, 3.34, 16.48], [-2.63, 9.28, 16.48], [4.19, 5.94, 17.03], [-2.13, 5.94, 17.03], [-5.13, 6.59, 17.58], [1.19, 6.59, 17.58], [0.65, 4.34, 19.53], [-4.35, 7.75, 19.53], [0.18, 1.51, 19.53], [-4.73, 10.11, 19.53], [-5.66, 4.34, 19.53], [-2.22, 1.81, 19.53], [-1.94, 7.46, 19.53], [-2.61, 4.17, 19.53], [-5.17, 6.58, 21.45], [1.2, 6.58, 21.47], [-8.35, 6.0, 22.08], [-2.1, 5.95, 22.04], [-0.35, 3.31, 22.55], [-2.73, 9.25, 22.45], [-4.97, 8.22, 24.06], [0.34, 4.48, 24.55], [-7.04, 6.43, 24.78], [2.66, 5.01, 24.59], [-2.39, 1.94, 24.32], [-1.94, 10.21, 24.52], [-0.78, 6.61, 24.58], [-3.77, 4.55, 24.18], [-0.65, 3.22, 26.34], [-2.85, 8.79, 26.27], [-2.73, 5.75, 26.55], [-4.54, 4.15, 45.73], [-4.4, 6.28, 46.33], [1.04, 6.89, 44.3], [-3.23, 3.23, 44.15], [-4.24, 3.94, 42.2], [-2.22, 9.2, 42.27], [-5.29, 6.9, 40.28], [-3.24, 3.23, 40.28], [-4.23, 3.93, 38.32], [-4.3, 6.21, 38.31], [1.03, 6.9, 36.35], [-3.24, 3.23, 36.35], [-4.23, 3.93, 34.39], [-2.21, 9.18, 34.39], [1.0, 6.94, 32.48], [-3.29, 3.27, 32.38], [-4.29, 3.97, 30.4], [-2.28, 9.22, 30.33], [0.96, 7.23, 29.0], [-3.26, 3.41, 28.4], [-0.32, 1.18, 45.73], [-0.18, 3.3, 46.33], [-3.18, 9.87, 44.3], [-7.45, 6.2, 44.15], [-0.02, 0.97, 42.2], [2.0, 6.22, 42.27], [-1.07, 3.93, 40.28], [-7.46, 6.21, 40.28], [-0.01, 0.96, 38.32], [-0.08, 3.23, 38.31], [-3.19, 9.88, 36.35], [-7.46, 6.21, 36.35], [-0.01, 0.96, 34.39], [2.02, 6.21, 34.39], [-3.17, 9.85, 32.39], [-7.42, 6.18, 32.44], [0.1, 0.83, 30.41], [2.09, 6.19, 30.6], [-3.42, 9.9, 28.35], [-7.65, 6.22, 28.32], [-2.44, 7.12, 45.73], [-2.3, 9.25, 46.33], [-1.05, 3.92, 44.3], [-1.13, 6.2, 44.15], [-2.14, 6.92, 42.2], [-4.32, 6.22, 42.27], [-3.19, 9.88, 40.28], [-1.14, 6.21, 40.28], [-2.13, 6.9, 38.32], [-2.21, 9.18, 38.31], [-1.07, 3.93, 36.35], [-1.14, 6.21, 36.35], [-2.13, 6.9, 34.39], [-4.3, 6.21, 34.39], [-1.09, 3.91, 32.42], [-1.16, 6.2, 32.43], [-2.13, 6.95, 30.48], [-4.32, 6.26, 30.42], [-0.96, 3.9, 28.61], [-0.97, 6.2, 28.64], [1.78, 4.15, 45.73], [1.92, 6.28, 46.33], [-5.27, 6.89, 44.3], [-5.36, 9.18, 44.15], [2.08, 3.94, 42.2], [-0.1, 3.25, 42.27], [1.03, 6.9, 40.28], [-5.36, 9.18, 40.28], [2.09, 3.93, 38.32], [2.02, 6.21, 38.31], [-5.29, 6.9, 36.35], [-5.36, 9.18, 36.35], [2.09, 3.93, 34.39], [-0.08, 3.23, 34.39], [-5.27, 6.92, 32.44], [-5.36, 9.2, 32.41], [2.11, 3.91, 30.4], [-0.05, 3.14, 30.53], [-5.76, 7.18, 28.92], [-5.61, 9.29, 28.31]], "largest_force_eV_per_A": 0.057}, "notes_on_the_results": {"warnings": ["Sr₂SnS₄'s bare levels, and so the dipole, are those of its partly filled plane, and may be far from a real surface's. So may the line-up, where the crystals hardly bond."]}, "run_times": ["structure search with the learned potential PET-MAD and D3 (136 atoms): 270 s on 16 vCPUs (AMD EPYC).", "r²SCAN+rVV10 potentials and edges of a bulk crystal in our DFT code, 2 runs (2 to 14 atoms): 4 to 10 s each on 16 vCPUs (AMD EPYC).", "HSE06 band edges of a bulk crystal in our DFT code, 2 runs (2 to 14 atoms): 9 to 14 s each on 16 vCPUs (AMD EPYC, Intel Xeon).", "r²SCAN+rVV10 relaxation of a slab in our DFT code, 3 runs (56 to 136 atoms): 43 to 117 s each on 16 vCPUs (AMD EPYC, Intel Xeon).", "r²SCAN+rVV10 single point of a slab in our DFT code, 3 runs (56 to 136 atoms): 24 to 294 s each on 16 vCPUs (AMD EPYC, Intel Xeon)."]}